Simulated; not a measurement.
{"material": "Cmcm NaAlF₄(010) on P-31m CaSb₂O₆(10-12)", "family": "junctions of semiconductors and insulators", "design": {"substrate": "CaSb2O6", "film": "NaAlF4", "fit": 1}, "method": "One abrupt interface between two stoichiometric slabs in vacuum, at 0 K, with the film strained to the substrate. Indices are on the axes of each space group's standard setting. Each crystal was relaxed beforehand in r²SCAN+rVV10 in VASP. The learned potential PET-MAD ranked its faces and endings, and with D3 chose the arrangement, and but for magnetic metals and some other magnets set the film's thinning and inner displacements and each slab's far face, which DFT holds as they are. r²SCAN+rVV10 in our DFT code (PAW, 480 eV, dipole correction) relaxed up to 6 Å on each side of the interface, and the same atoms of each slab alone, for up to three pairs of endings. The values are those of the pair with the highest work of separation less the cost of its two cuts, which is the potential's less what the bare slabs gain in DFT. Band edges are those of the unstrained bulk crystals in HSE06, plus any spin–orbit shift from r²SCAN in VASP, lined up by the atoms' potentials in each slab's middle, and followed to the interface along any field there.", "check_against_measurements": {"summary": "The valence offsets were compared with published measurements on 103 pairs, whatever face was measured, and the conduction offsets on 40, many of them derived from measured gaps. They were 0.91 and 0.93 eV off (root mean square). Half of the valence offsets were within 0.38 eV, but 19 missed by over 1 eV, and the worst by 3.9 eV. Sorted afterwards, those with a face that is said to be made neutral by a partly filled plane, or with a warning of a field, did no better than predicting no change, and those with a gap of over 6 eV were about 1.2 eV off. The work and the dipole are unchecked. About a fifth of the library was added after this comparison: most of its magnets, ordered alloys and semimetals, every crystal of over 24 atoms, and those with Pr, Nd or a noble gas.", "properties": {"valence offset": {"bar": "missed, with a mean error in a change of 0.92 eV, against a bar of 0.35 and 1.76 for predicting no change", "least_change_taken_as_resolved": "0.95 eV"}, "conduction offset": {"bar": "missed, with a mean error in a change of 0.70 eV, against a bar of 0.35 and 1.42 for predicting no change", "least_change_taken_as_resolved": "0.95 eV"}}}, "known_limit": "Our DFT code often warns that a k-mesh, which is shifted off Γ, lacks the crystal's symmetry. For 107 bulk crystals with that warning, the HSE06 gaps were within 0.1 eV of VASP's. Its effect on the slabs is untested.", "warnings": ["Nothing tests how far the two crystals would react in time, or whether this interface could be grown. Other faces, endings or oxygen contents can give very different values."], "caution": "Some of these results are doubtful; see the notes after them.", "substrate": {"formula": "CaSb2O6", "space_group": "P-31m", "lattice_lengths_A": [5.253, 5.253, 4.989], "face": "(10-12)", "cells_in_the_ending": 1, "outer_planes_before_relaxing": "SbO, O₂ at 0.7 Å, CaO at 1.0 Å, O at 1.4 Å (the cut goes through a plane of SbO₂, and leaves it partly filled, with SbO)", "on_the_relaxed_bare_face": "each element's outermost atom lies at a depth of 0.0 Å for O, 0.8 Å for Sb and 1.2 Å for Ca", "hse06_gap_eV": 4.8, "r2scan_rvv10_gap_without_spin_orbit_coupling_eV": 3.64, "spin_orbit_coupling_included": true, "bare_ionisation_energy_eV": 8.83, "bare_electron_affinity_eV": 4.03}, "film": {"formula": "NaAlF4", "space_group": "Cmcm", "lattice_lengths_A": [3.606, 14.765, 5.215], "face": "(010)", "cells_in_the_ending": 1, "outer_planes_before_relaxing": "Na, F₂ at 0.4 Å, AlF at 1.6 Å, F₂ at 2.9 Å", "on_the_relaxed_bare_face": "each element's outermost atom lies at a depth of 0.0 Å for F, 0.0 Å for Na and 1.3 Å for Al", "note": "The lattice lengths are the unstrained crystal's, and the bare levels the strained film's.", "hse06_gap_eV": 9.29, "r2scan_rvv10_gap_without_spin_orbit_coupling_eV": 7.71, "spin_orbit_coupling_included": false, "bare_ionisation_energy_eV": 9.52, "bare_electron_affinity_eV": 0.23}, "fit": "3 cells of NaAlF₄(010) on 1 of CaSb₂O₆(10-12), with [001] along [1-210], in 54.5 Å² and 189 atoms; the film is strained by +0.7% and −4.1% in the plane and +1.3% along its normal", "values": {"valence_offset_eV": -1.44, "conduction_offset_eV": 3.05, "work_of_separation_J_per_m2": 0.78, "shortest_distance_across_A": 2.24, "interface_dipole_eV": -0.76, "alignment": "straddling (type I), with the lower conduction edge in CaSb₂O₆ and the higher valence edge in CaSb₂O₆"}, "standard_errors": {}, "definitions": {"valence_offset_eV": "The film's valence edge less the substrate's.", "conduction_offset_eV": "The film's conduction edge less the substrate's.", "work_of_separation_J_per_m2": "The energy to part the interface into two relaxed slabs, with the film still strained.", "shortest_distance_across_A": "The shortest distance between an atom of the substrate and one of the film.", "interface_dipole_eV": "How far joining raises the film's levels against the substrate's, from where a common vacuum level puts them."}, "search": ["the learned potential PET-MAD, with D3's dispersion, relaxed 32 placings, and has a work of separation of 0.84 J/m² for this one", "CaSb₂O₆ ends, before relaxing and in one cell of its face, in SbO, O₂ at 0.7 Å, CaO at 1.0 Å, O at 1.4 Å (the cut goes through a plane of SbO₂, and leaves it partly filled, with SbO)", "NaAlF₄ ends, before relaxing and in one cell of its face, in Na, F₂ at 0.4 Å, AlF at 1.6 Å, F₂ at 2.9 Å"], "other_endings": [], "bonding": "shortest distance across 2.24 Å (Na–O, the film's atom first); contacts within 1.17 times their covalent radii and 0.7 Å of both atoms' shortest: Na–O 9.2 per nm² at 2.24–2.56 Å, F–Sb 1.8 per nm² at 2.26 Å, F–Ca 3.7 per nm² at 2.48–2.60 Å", "structure": {"cell_A": [[5.253, 0.0, 0.0], [0.0, 10.377, 0.0], [0.0, 0.0, 56.0]], "symbols": "O Sb O O Ca O O Sb O O Sb O O Ca O O Sb O O Sb O O Ca O O Sb O O Sb O O Ca O O Sb O O Sb O O Ca O O Sb O O Sb O O Ca O O Sb O O Sb O O Ca O O Sb O O Sb O O Ca O O Sb O O Sb O O Ca O O Sb O Na F F Al F F F F Al F F Na Na F F Al F F F F Al F F Na Na F F Al F F F F Al F F Na Na F F Al F F F F Al F F Na Na F F Al F F F F Al F F Na Na F F Al F F F F Al F F Na Na F F Al F F F F Al F F Na Na F F Al F F F F Al F F Na Na F F Al F F F F Al F F Na", "substrate_atoms": 81, "positions_from_the_learned_potential_A": [[0.46, 4.65, 7.47], [0.31, 2.86, 8.24], [4.8, 1.28, 7.63], [3.6, 6.51, 8.24], [5.19, 9.67, 8.66], [1.99, 2.41, 8.84], [0.93, 7.49, 8.79], [5.2, 5.73, 9.08], [4.58, 3.85, 9.62], [3.24, 9.0, 9.65], [2.6, 7.09, 9.83], [1.62, 5.38, 10.13], [0.94, 0.02, 10.56], [2.64, 3.29, 10.76], [4.27, 6.44, 10.74], [3.6, 1.06, 11.12], [2.62, 9.73, 11.41], [1.91, 7.88, 11.56], [0.7, 2.53, 11.95], [5.24, 0.68, 12.18], [4.28, 9.32, 12.43], [3.61, 4.02, 12.75], [5.24, 7.16, 12.83], [1.66, 0.02, 13.05], [0.97, 5.05, 13.32], [5.25, 3.34, 13.63], [4.56, 1.48, 13.85], [3.32, 6.52, 14.13], [2.63, 4.67, 14.36], [1.66, 2.95, 14.66], [0.97, 7.99, 14.93], [2.63, 0.81, 15.08], [4.29, 4.01, 15.24], [3.59, 9.04, 15.51], [2.63, 7.33, 15.81], [1.93, 5.47, 16.04], [0.69, 0.13, 16.31], [0.0, 8.66, 16.54], [4.29, 6.94, 16.85], [3.59, 1.6, 17.12], [5.25, 4.8, 17.27], [1.66, 7.99, 17.42], [0.97, 2.66, 17.7], [5.25, 0.94, 18.0], [4.56, 9.46, 18.23], [3.32, 4.12, 18.5], [2.63, 2.27, 18.73], [1.66, 0.55, 19.03], [0.97, 5.59, 19.31], [2.63, 8.79, 19.46], [4.29, 1.61, 19.61], [3.59, 6.64, 19.89], [2.63, 4.93, 20.19], [1.93, 3.07, 20.42], [0.69, 8.11, 20.69], [0.0, 6.26, 20.92], [4.29, 4.54, 21.22], [3.59, 9.58, 21.53], [0.0, 2.4, 21.65], [1.65, 5.58, 21.79], [0.97, 0.27, 22.14], [0.0, 8.92, 22.38], [4.56, 7.07, 22.6], [3.34, 1.69, 22.92], [2.63, 10.22, 23.16], [1.65, 8.52, 23.43], [0.98, 3.15, 23.7], [2.62, 6.37, 23.8], [4.31, 9.57, 24.02], [3.64, 4.23, 24.27], [2.66, 2.53, 24.58], [2.01, 0.64, 24.9], [0.68, 5.75, 24.92], [0.05, 3.87, 25.33], [4.3, 2.15, 25.69], [3.25, 7.14, 25.83], [0.0, 10.37, 26.04], [1.7, 3.17, 26.18], [0.6, 8.32, 26.57], [4.97, 6.71, 26.38], [4.72, 4.85, 26.94], [5.22, 1.53, 48.53], [1.33, 10.17, 48.5], [3.86, 10.17, 48.5], [2.6, 3.25, 47.27], [2.6, 1.52, 47.15], [3.92, 10.17, 45.98], [1.29, 10.17, 45.97], [5.22, 1.52, 44.78], [5.23, 10.17, 44.7], [1.22, 10.17, 43.42], [3.98, 10.17, 43.42], [2.6, 1.53, 43.01], [5.23, 10.17, 41.45], [1.36, 1.53, 41.04], [3.84, 1.53, 41.04], [2.6, 1.53, 39.76], [2.6, 10.17, 39.69], [3.92, 1.52, 38.5], [1.29, 1.52, 38.49], [5.23, 10.17, 37.3], [5.23, 1.52, 37.23], [1.22, 1.52, 35.94], [3.98, 1.53, 35.95], [2.6, 10.17, 35.53], [5.23, 1.53, 33.98], [1.36, 10.17, 33.56], [3.84, 10.17, 33.57], [2.58, 3.26, 32.29], [2.54, 1.51, 32.17], [3.94, 10.02, 30.95], [1.36, 10.09, 30.92], [0.03, 1.5, 30.02], [5.25, 10.19, 29.65], [1.29, 3.32, 28.76], [4.0, 3.04, 28.58], [2.54, 1.7, 27.96], [5.22, 4.98, 48.53], [1.33, 3.25, 48.5], [3.86, 3.25, 48.5], [2.6, 6.71, 47.27], [2.6, 4.98, 47.15], [3.92, 3.25, 45.98], [1.29, 3.25, 45.97], [5.22, 4.98, 44.78], [5.23, 3.25, 44.7], [1.22, 3.25, 43.42], [3.98, 3.26, 43.42], [2.6, 4.98, 43.01], [5.23, 3.26, 41.45], [1.36, 4.99, 41.04], [3.84, 4.99, 41.04], [2.6, 4.98, 39.76], [2.6, 3.26, 39.69], [3.92, 4.98, 38.5], [1.29, 4.98, 38.49], [5.23, 3.25, 37.3], [5.23, 4.98, 37.23], [1.22, 4.98, 35.94], [3.98, 4.99, 35.95], [2.6, 3.26, 35.53], [5.23, 4.99, 33.98], [1.36, 3.26, 33.56], [3.84, 3.26, 33.57], [2.62, 6.73, 32.29], [2.73, 5.01, 32.19], [3.83, 3.18, 31.04], [1.15, 3.41, 31.19], [4.92, 5.01, 29.89], [5.18, 3.25, 29.83], [1.21, 6.43, 28.45], [4.02, 6.87, 28.43], [2.66, 4.76, 27.91], [5.22, 8.44, 48.53], [1.33, 6.71, 48.5], [3.86, 6.71, 48.5], [2.6, 10.17, 47.27], [2.6, 8.44, 47.15], [3.92, 6.71, 45.98], [1.29, 6.71, 45.97], [5.22, 8.44, 44.78], [5.23, 6.71, 44.7], [1.22, 6.71, 43.42], [3.98, 6.72, 43.42], [2.6, 8.44, 43.01], [5.23, 6.71, 41.45], [1.36, 8.44, 41.04], [3.84, 8.44, 41.04], [2.6, 8.44, 39.76], [2.6, 6.71, 39.69], [3.92, 8.44, 38.5], [1.29, 8.44, 38.49], [5.23, 6.71, 37.3], [5.23, 8.44, 37.23], [1.22, 8.44, 35.94], [3.98, 8.44, 35.95], [2.6, 6.71, 35.53], [5.23, 8.44, 33.98], [1.36, 6.71, 33.56], [3.84, 6.71, 33.57], [2.6, 10.16, 32.25], [2.53, 8.44, 32.29], [3.94, 6.95, 31.0], [1.31, 6.67, 31.0], [0.23, 8.45, 29.58], [0.0, 6.71, 29.76], [1.17, 0.05, 28.27], [3.99, 10.22, 28.32], [2.43, 8.39, 27.84]], "relaxed_positions_A": [[0.46, 4.65, 7.47], [0.31, 2.86, 8.24], [4.8, 1.28, 7.63], [3.6, 6.51, 8.24], [5.19, 9.67, 8.66], [1.99, 2.41, 8.84], [0.93, 7.49, 8.79], [5.2, 5.73, 9.08], [4.58, 3.85, 9.62], [3.24, 9.0, 9.65], [2.6, 7.09, 9.83], [1.62, 5.38, 10.13], [0.94, 0.02, 10.56], [2.64, 3.29, 10.76], [4.27, 6.44, 10.74], [3.6, 1.06, 11.12], [2.62, 9.73, 11.41], [1.91, 7.88, 11.56], [0.7, 2.53, 11.95], [5.24, 0.68, 12.18], [4.28, 9.32, 12.43], [3.61, 4.02, 12.75], [5.24, 7.16, 12.83], [1.66, 0.02, 13.05], [0.97, 5.05, 13.32], [5.25, 3.34, 13.63], [4.56, 1.48, 13.85], [3.32, 6.52, 14.13], [2.63, 4.67, 14.36], [1.66, 2.95, 14.66], [0.97, 7.99, 14.93], [2.63, 0.81, 15.08], [4.29, 4.01, 15.24], [3.59, 9.04, 15.51], [2.63, 7.33, 15.81], [1.93, 5.47, 16.04], [0.69, 0.13, 16.31], [0.0, 8.66, 16.54], [4.29, 6.94, 16.85], [3.59, 1.6, 17.12], [5.25, 4.8, 17.27], [1.66, 7.99, 17.42], [0.97, 2.66, 17.7], [5.25, 0.94, 18.0], [4.56, 9.46, 18.23], [3.32, 4.12, 18.5], [2.63, 2.27, 18.73], [1.66, 0.55, 19.03], [0.97, 5.59, 19.31], [2.63, 8.79, 19.46], [4.29, 1.61, 19.61], [3.59, 6.64, 19.89], [2.63, 4.93, 20.19], [1.93, 3.07, 20.42], [0.69, 8.11, 20.69], [0.0, 6.26, 20.92], [4.29, 4.54, 21.22], [3.59, 9.58, 21.52], [0.01, 2.4, 21.65], [1.65, 5.58, 21.79], [0.98, 0.26, 22.12], [0.01, 8.92, 22.38], [4.56, 7.07, 22.6], [3.34, 1.69, 22.91], [2.64, 10.22, 23.15], [1.66, 8.52, 23.42], [0.98, 3.15, 23.69], [2.62, 6.37, 23.8], [4.31, 9.58, 24.01], [3.64, 4.22, 24.25], [2.67, 2.53, 24.57], [2.01, 0.64, 24.89], [0.69, 5.73, 24.92], [0.05, 3.87, 25.31], [4.31, 2.15, 25.66], [3.26, 7.12, 25.81], [0.01, 10.37, 26.06], [1.7, 3.16, 26.16], [0.59, 8.31, 26.55], [4.98, 6.69, 26.38], [4.71, 4.83, 26.92], [5.22, 1.51, 48.52], [1.33, 10.16, 48.48], [3.86, 10.16, 48.49], [2.6, 3.24, 47.25], [2.6, 1.51, 47.13], [3.92, 10.15, 45.96], [1.29, 10.16, 45.95], [5.22, 1.51, 44.76], [5.22, 10.15, 44.68], [1.21, 10.15, 43.4], [3.98, 10.16, 43.41], [2.6, 1.51, 42.99], [5.22, 10.16, 41.43], [1.35, 1.51, 41.02], [3.84, 1.51, 41.03], [2.6, 1.51, 39.74], [2.6, 10.16, 39.67], [3.91, 1.51, 38.48], [1.29, 1.51, 38.47], [5.22, 10.15, 37.28], [5.22, 1.51, 37.21], [1.21, 1.51, 35.93], [3.98, 1.51, 35.93], [2.6, 10.16, 35.52], [5.22, 1.51, 33.96], [1.35, 10.16, 33.55], [3.84, 10.16, 33.55], [2.58, 3.25, 32.28], [2.54, 1.49, 32.14], [3.95, 10.0, 30.94], [1.36, 10.08, 30.9], [0.03, 1.48, 30.0], [5.25, 10.17, 29.65], [1.28, 3.3, 28.74], [4.0, 3.02, 28.56], [2.53, 1.67, 27.98], [5.22, 4.97, 48.52], [1.33, 3.24, 48.48], [3.86, 3.24, 48.49], [2.6, 6.7, 47.25], [2.6, 4.97, 47.13], [3.92, 3.23, 45.96], [1.29, 3.24, 45.95], [5.22, 4.97, 44.76], [5.22, 3.24, 44.68], [1.21, 3.24, 43.4], [3.98, 3.24, 43.41], [2.6, 4.97, 42.99], [5.22, 3.24, 41.43], [1.35, 4.97, 41.02], [3.84, 4.97, 41.03], [2.6, 4.97, 39.74], [2.6, 3.24, 39.67], [3.91, 4.96, 38.48], [1.29, 4.97, 38.47], [5.22, 3.24, 37.28], [5.22, 4.97, 37.21], [1.21, 4.97, 35.93], [3.98, 4.97, 35.93], [2.6, 3.24, 35.52], [5.22, 4.97, 33.96], [1.35, 3.24, 33.55], [3.84, 3.24, 33.55], [2.61, 6.71, 32.28], [2.73, 4.99, 32.16], [3.84, 3.17, 31.03], [1.16, 3.39, 31.16], [4.91, 4.99, 29.87], [5.18, 3.24, 29.81], [1.18, 6.41, 28.41], [4.01, 6.85, 28.42], [2.66, 4.74, 27.94], [5.22, 8.43, 48.52], [1.33, 6.7, 48.48], [3.86, 6.7, 48.49], [2.6, 10.15, 47.25], [2.6, 8.42, 47.13], [3.92, 6.69, 45.96], [1.29, 6.7, 45.95], [5.22, 8.43, 44.76], [5.22, 6.7, 44.68], [1.21, 6.7, 43.4], [3.98, 6.7, 43.41], [2.6, 8.43, 42.99], [5.22, 6.7, 41.43], [1.35, 8.43, 41.02], [3.84, 8.43, 41.03], [2.6, 8.43, 39.74], [2.6, 6.7, 39.67], [3.91, 8.42, 38.48], [1.29, 8.43, 38.47], [5.22, 6.7, 37.28], [5.22, 8.43, 37.21], [1.21, 8.43, 35.93], [3.98, 8.43, 35.93], [2.6, 6.7, 35.52], [5.22, 8.43, 33.96], [1.35, 6.7, 33.55], [3.84, 6.7, 33.55], [2.6, 10.15, 32.25], [2.52, 8.42, 32.27], [3.95, 6.93, 30.99], [1.31, 6.64, 30.97], [0.24, 8.43, 29.55], [-0.0, 6.69, 29.75], [1.16, 0.02, 28.25], [3.99, 10.2, 28.32], [2.42, 8.38, 27.84]], "largest_force_eV_per_A": 0.059}, "notes_on_the_results": {"warnings": ["CaSb₂O₆'s bare levels, and so the dipole, are those of its partly filled plane, and may be far from a real surface's. So may the line-up, where the crystals hardly bond."]}, "run_times": ["structure search with the learned potential PET-MAD and D3 (189 atoms): 562 s on 16 vCPUs (AMD EPYC).", "r²SCAN+rVV10 potentials and edges of a bulk crystal in our DFT code, 2 runs (9 to 12 atoms): 4 to 8 s each on 16 vCPUs (AMD EPYC, Intel Xeon).", "HSE06 band edges of a bulk crystal in our DFT code, 2 runs (9 to 12 atoms): 6 to 10 s each on 16 vCPUs (AMD EPYC).", "r²SCAN+rVV10 relaxation of a slab in our DFT code, 3 runs (81 to 189 atoms): 139 to 1,308 s each on 16 vCPUs (Intel Xeon).", "r²SCAN+rVV10 single point of a slab in our DFT code, 3 runs (81 to 189 atoms): 66 to 150 s each on 16 vCPUs (Intel Xeon)."]}